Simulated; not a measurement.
{"reaction": "HfCpCl3 + Si(OSiH3)3 → HfCpCl2 + SiCl(OSiH3)3", "site": "Si(OSiH3)3 stands for an E′ centre, which is a threefold Si with an unpaired electron. The surface is silica.", "what": "Abstraction. It breaks Hf–Cl, and makes Si–Cl.", "abbreviations": {"Cp": "cyclopentadienyl, C5H5"}, "about": "In area-selective deposition, unwanted growth often starts at a few sites or flaws of the surface that should stay bare. This is one first reaction at such a site, of a precursor, a fragment of one, an inhibitor, a co-reactant or a by-product. The second reactant is a small molecule that stands for one site of a surface, and its other groups only cap the bonds that would go on into the solid. It's free in the gas, so it lacks the solid's stiffness, crowding and neighbouring sites, and a cap that bends round and binds can set a value or a trend. Each molecule is taken as a monomer, though some dimerise, as many of Al's do. The entropies and rates are those of two free molecules, so they don't give a chance of sticking to a surface. The reaction was listed by rule, so the same pair may react faster in another way, and its molecules may never have been made. A complex may be held by a cap, and needn't be the lowest. Formulas show which atoms were joined at the start, and no multiple bonds.", "method": {"program": "PySCF 2.15.1, in Gaussian basis sets with density fitting. Elements beyond Kr have scalar-relativistic core potentials, and lighter ones no relativity.", "search": "The learned potential OrbMol-v2 searched each molecule's shapes, conformers and spins. It sought the path from random guesses with the bonds half made, and by drawing the free molecules together, and followed each saddle down on both sides. Isomers of one complex are taken to interconvert freely.", "structures": "The lowest few forms of each molecule and the lowest path's saddles were relaxed in ωB97X-D3(BJ), in def2-TZVP with def2-SVP on C and H. So were that path's intermediates, and the reactants' complex and the deepest one where the potential binds them by over 34 kJ/mol, in one whole spin. That functional also gave the harmonic vibrations (by finite differences), the dipoles, the Mayer bond orders and the Hirshfeld charges, whose free atoms are spherical, spin-restricted Hartree–Fock ones.", "energies": "Single points on those structures in def2-TZVPD, with no counterpoise correction. ωB97M-V is the main method, and each molecule has the spin that is lowest in it. Open shells are unrestricted, and so is a singlet saddle, pair's complex or molecule with a partly filled d shell, where ωB97X-D3(BJ) finds that lower. Those states were tested for stability only in that functional, from which the others start. The d⁰ molecules of Cr, Ru and Os were tested too, unless a doubt says otherwise, but are taken as open shells only where all four functionals prefer that by 8 kJ/mol or more, since exact exchange favours it. Other singlet molecules are restricted and untested. r²SCAN has no exact exchange, and usually puts barriers too low. Spin–orbit coupling is left out, but for the levels of free O, OH and halogen atoms, which are from separate first-order PBE0 runs in our DFT code.", "CCSD(T)": "On restricted Hartree–Fock orbitals with a frozen core, in def2-TZVPP, plus MP2's change on going to def2-QZVPP. It isn't extrapolated to a complete basis. Transition metals' outer s and p shells, and the d shells of Ga to Br and In to I, are correlated in these valence bases with no counterpoise correction, which overbinds their saddles and complexes (by up to 26 kJ/mol, or 39%, in a few tests in MP2).", "thermal_terms": "Ideal gases at 1 bar, of rigid rotors with unscaled harmonic vibrations, each in one conformer. The entropy of modes under about 100 cm⁻¹ is damped by Grimme's formula. All the methods share these terms.", "rates": "Transition-state theory from the free reactants over each saddle, with Eckart's tunnelling. That is in series with their meeting, as hard spheres 5 Å across, and with the products' parting, by detailed balance with such a meeting (or for a single product, with its falling apart at kT/h). They're forward rates, in the limit of high pressure, with any complex in a steady state. An error of 10 kJ/mol changes one eightfold at 300 °C. The shared entropies' error can be tenfold too, and isn't in the spread."}, "known_errors": ["Against measurements on small molecules, ωB97M-V missed three of our five marks. Its reaction enthalpies are off by 7 kJ/mol on average (8%) in 27 cases with no transition metal, which passed, and by 20 (24%) in 14 with one, which missed. Its 16 rates of abstraction are off threefold on average, which passed. Its 12 other rates are off twentyfold, and their changes between like cases by 106%, which missed. The worst are its only two of transition metals: Ti(NMe2)4 with NH3 is ten million times too slow, for no known reason, and Fe(CO)4 with H2, which changes spin, 20,000 times too fast. Its 20 activation energies are off by 7 kJ/mol (42%), which missed. In that order CCSD(T), which lacks that Ti case, is off by 6%, 16%, elevenfold, eightfold and 21%. Four more cases have no calculated rate. Nearly all the rates are of silanes and germanes, and none is of Mo, W, Ru, Rh or Ir, nor of an exchange between centres, a silylation, an addition to an oxo or a transfer of O.", "In 47 random cases with a rate, most of them small, a separate search from other random starts gave one over ten times higher in 1 (2%), by 300,000 times, and over ten times lower in 2.", "DFT refines only the potential's lowest saddle for a stage, unless that fails. ", "No site's model was checked against a measurement on a surface. So a small difference between two sites may be chance."], "molecules": {"HfCpCl3": {"spin": "singlet", "reacting_bonds": ["Hf–Cl 2.35 Å, order 1.10"], "charges_e": ["Hf +0.56"], "dipole_D": 4.32, "symmetry_number": 1}, "Si(OSiH3)3": {"spin": "doublet", "dipole_D": 0.33, "symmetry_number": 3}, "HfCpCl2": {"spin": "doublet", "charges_e": ["Hf +0.46"], "dipole_D": 3.55, "symmetry_number": 1}, "SiCl(OSiH3)3": {"spin": "singlet", "reacting_bonds": ["Si–Cl 2.06 Å, order 1.12"], "charges_e": ["Si +0.57"], "dipole_D": 0.12, "symmetry_number": 3}}, "reaction_enthalpy_at_298_K_kJ_mol": {"ωB97M-V": -22.1, "PW6B95-D3(BJ)": -8.1, "PBE0-D3(BJ)": -9.3, "r²SCAN-D4": -3.5, "CCSD(T)": -12.2, "range": "18.6 kJ/mol, 168% of their mean size", "signs": "agree"}, "of_which_zero_point_kJ_mol": 2.4, "reaction_entropy_at_298_K_J_mol_K": -11.7, "ωB97M-V_reaction_free_energy_at_1_bar_kJ_mol": {"100 °C": -17.6, "200 °C": -16.2, "300 °C": -14.8, "400 °C": -13.4}, "paths": [{"whole_spin": "doublet", "tries": 224, "path": "The lowest that one search found. A lower one may exist.", "another_search": "Those tries were in two searches, and the other's path is 0.5 powers of ten slower at 300 °C in ωB97M-V.", "stages": [{"saddle_between": "the reactants' complex and the products' complex, by descents on the potential, whose saddle is like this one", "imaginary_mode_cm-1": "76i", "enthalpy_over_the_free_reactants_at_298_K_kJ_mol": {"ωB97M-V": -1.3, "PW6B95-D3(BJ)": -5.9, "PBE0-D3(BJ)": -4.6, "r²SCAN-D4": 5.3, "range": "11.2 kJ/mol, of values near zero", "signs": "differ"}, "of_which_zero_point_kJ_mol": 5.7, "entropy_at_298_K_J_mol_K": -224.5, "parting": ["Hf–Cl 2.60 Å, order 0.45"], "forming": ["Si–Cl 2.17 Å, order 0.83"], "other_bonds_between_the_two": ["Hf–Si 3.05 Å, order 0.40"], "charge_on_the_first_reactants_atoms_e": 0.01, "spin_on_them": 0.7, "structure_Å": "Hf 0.00 0.00 0.00; C -1.72 -0.68 -1.66; H -1.70 -0.26 -2.67; C -2.41 -0.12 -0.55; H -3.02 0.78 -0.56; C -2.17 -0.96 0.57; H -2.53 -0.80 1.58; C -1.32 -2.03 0.15; H -0.93 -2.83 0.78; C -1.07 -1.86 -1.24; H -0.43 -2.49 -1.85; Cl 1.08 1.37 -1.93; Cl 2.05 -1.22 -0.25; Cl 0.16 0.66 2.27; Si -1.63 3.41 1.51; H -2.54 2.25 1.59; H -0.92 3.62 2.79; H -2.42 4.62 1.17; O -0.51 3.19 0.31; Si -0.46 2.75 -1.25; O -1.89 2.48 -1.98; Si -2.49 3.09 -3.41; H -3.74 2.33 -3.68; H -1.52 2.86 -4.50; H -2.79 4.53 -3.28; O 0.13 4.05 -2.03; Si 1.51 4.95 -2.00; H 1.14 6.38 -2.18; H 2.21 4.77 -0.71; H 2.40 4.52 -3.11"}], "lowest_complexes_found": [{"what": "the reactants' complex", "enthalpy_over_the_free_reactants_at_298_K_kJ_mol": {"ωB97M-V": -55.9, "PW6B95-D3(BJ)": -72.4, "PBE0-D3(BJ)": -63.2, "r²SCAN-D4": -52.0, "range": "20.4 kJ/mol, 34% of their mean size", "signs": "agree"}, "entropy_at_298_K_J_mol_K": -233.9, "parting": ["Hf–Cl 2.40 Å, order 0.91"], "forming": ["Si–Cl 3.08 Å, order 0.11"], "other_bonds_between_the_two": ["Hf–Si 2.94 Å, order 0.40"], "charge_on_the_first_reactants_atoms_e": 0.05, "spin_on_them": 0.45}, {"what": "the products' complex", "enthalpy_over_the_free_reactants_at_298_K_kJ_mol": {"ωB97M-V": -69.1, "PW6B95-D3(BJ)": -61.5, "PBE0-D3(BJ)": -52.9, "r²SCAN-D4": -38.2, "range": "30.9 kJ/mol, 56% of their mean size", "signs": "agree"}, "entropy_at_298_K_J_mol_K": -222.3, "parting": ["Hf–Cl 3.87 Å, order 0.03"], "forming": ["Si–Cl 2.03 Å, order 1.23"], "other_bonds_between_the_two": ["Hf–Si 3.16 Å, order 0.12", "Hf–O 2.31 Å, order 0.25"], "charge_on_the_first_reactants_atoms_e": -0.17, "spin_on_them": 0.89}]}], "rates": {"°C": [100, 200, 300, 400], "log10_rate_constant_cm3_per_molecule_and_s": {"ωB97M-V": [-18.0, -17.8, -17.7, -17.6], "PW6B95-D3(BJ)": [-17.3, -17.3, -17.3, -17.2], "PBE0-D3(BJ)": [-17.5, -17.5, -17.4, -17.3], "r²SCAN-D4": [-18.9, -18.5, -18.3, -18.1], "range": [1.6, 1.2, 1.0, 0.9]}, "ωB97M-V_log10_chance_per_collision": [-8.3, -8.2, -8.1, -8.0], "ωB97M-V_limited_at_300_°C_by": "a saddle", "ωB97M-V_tunnelling_factor_at_the_highest_saddle": [1.0, 1.0, 1.0, 1.0]}, "doubts": ["An open 5d shell has strong spin–orbit coupling, which is left out, and can move these energies by tens of kJ/mol.", "Some of these results are doubtful; see the notes after them."], "notes_on_the_results": {"doubts": ["Its highest saddle lies below the free reactants in electronic energy, where transition-state theory overstates the rate. No barrier was sought on the way into the complex before it."]}, "run_times": ["search over shapes, conformers and spins, with the learned potential OrbMol-v2, 4 runs (13 to 17 atoms): 23 to 60 s each on 4 vCPUs (AMD EPYC, Intel Xeon).", "ωB97X-D3(BJ) relaxations and vibrations, and single points in four functionals, in PySCF, 3 runs (13 to 16 atoms): 754 to 1,794 s each on 8 vCPUs (AMD EPYC).", "ωB97X-D3(BJ) relaxations and vibrations, and single points in four functionals, in PySCF (17 atoms): 846 s on 16 vCPUs (AMD EPYC).", "search for a reaction's path, with the learned potential OrbMol-v2, 2 runs (30 atoms): 1,895 to 1,908 s each on 16 vCPUs (AMD EPYC).", "ωB97X-D3(BJ) saddle search and vibrations, and single points in four functionals, in PySCF, 2 runs (30 atoms): 10,200 to 11,679 s each on 32 vCPUs (AMD EPYC).", "ωB97X-D3(BJ) relaxation of a complex, its vibrations, and single points in four functionals, in PySCF, 4 runs (30 atoms): 13,967 to 15,071 s each on 32 vCPUs (AMD EPYC, Intel Xeon).", "CCSD(T) in a triple-zeta basis, and MP2 in that and a quadruple-zeta one, in PySCF, 4 runs (13 to 17 atoms): 2,468 to 10,648 s each on 32 vCPUs (AMD EPYC)."]}